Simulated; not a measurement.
{"formula": "Ti5MnIr6", "space_group": "Immm", "property": "orbital make-up of the electronic states", "method": {"name": "r²SCAN, with Löwdin's projections of the states", "program": "our DFT code", "known_error": "In our tests on 61 crystals, our DFT code and VASP agreed within 0.05 eV on a centre and 1 point on a share nine times in ten, but another choice of orbitals often changes a share by 10 to 60% of itself, and typically moves a centre by 0.1 eV, or by 0.3 for an early metal's d and 0.7 for a metal's p."}, "notes": ["Our DFT code projects the states on free atoms' orbitals, made orthogonal by Löwdin's method, and our own script averages over energy, so counts and shares are approximate.", "A shell's centre is the mean energy of the middle 80% of its filled states, over all its element's atoms, and its marks are the means around their 10% and 90% points. Its count includes its share of the bonds, so a formally empty shell has one too.", "Energies are from the Fermi level, and states are counted down to −12 eV, or −17 for Ti 3d. A shell may have gaps between its marks, so its centre is a mean and needn't be a level. Weight in a distant band can pull a mark far out, and the centre too.", "Densities of states are of both spins, and are converged to about 5%, except beside narrow peaks and in dips. Those at the Fermi level are averaged over about 0.1 eV, so beside a steep edge they take in its tail.", "The rest of the states lies in shells that aren't named, such as most elements' outer s, or in no orbital, as between the atoms. Most metals' empty p shells aren't projected on, so their neighbours' counts and shares take in part of that weight.", "These states are calculated without spin–orbit coupling, which would split Ir 5d.", "The remaining notes are on the crystal's structure and ground state.", "r²SCAN can give a metal moments that are too large, or that the real one lacks, and can choose the wrong order."], "structure": {"cell": {"a": 4.169, "b": 6.863, "c": 12.376}, "sites": [["Ti", "2a", 0, 0, 0], ["Ti", "4i", 0, 0, 0.3501], ["Ti", "4j", 0.5, 0, 0.1789], ["Mn", "2d", 0.5, 0, 0.5], ["Ir", "4h", 0, 0.2745, 0.5], ["Ir", "8l", 0, 0.2353, 0.1679]], "relaxed_in": "r²SCAN", "starting_structure": "a guess, made by putting other elements into another crystal's structure, and relaxing or resizing it with learned potentials"}, "values": {"filled_shells": {"Ti 3d": {"electrons_per_atom": 2.8, "centre_eV": -3.09, "lower_mark_eV": -5.6, "upper_mark_eV": -0.6}, "Mn 3d": {"electrons_per_atom": 5.5, "centre_eV": -3.14, "lower_mark_eV": -5.1, "upper_mark_eV": -1.2}, "Ir 5d": {"electrons_per_atom": 8.0, "centre_eV": -3.67, "lower_mark_eV": -5.5, "upper_mark_eV": -1.7}}, "states_at_the_fermi_level_per_eV_per_atom": 0.54, "mean_states_per_eV_per_atom_in_ranges_from_the_fermi_level": {"−1.5 to 0 eV": 0.51, "−0.3 to 0 eV": 0.45, "0 to 0.3 eV": 0.71, "0 to 1.5 eV": 1.2}, "shares_at_the_fermi_level_percent": {"Ti 3d": 59, "Ir 5d": 21, "Mn 3d": 7, "the rest": 12}, "states_at_the_fermi_level_per_eV_per_atom_of_its_element": {"Ti 3d": 0.77, "Mn 3d": 0.48, "Ir 5d": 0.23}}, "ground_state": {"method": "r²SCAN", "program": "our DFT code", "energy_above_hull_meV_per_atom": 4, "magnetic_order": "antiferromagnetic"}, "notes_on_the_results": {"notes": ["Within 1.5 eV of the Fermi level the density of states, per eV and atom and averaged over about 0.1 eV, is highest (1.78) at +1.10 eV. Within 1.5 eV of the Fermi level it is lowest (0.43) at −0.90 eV."]}, "run_times": {"this_property": ["Our DFT code, r²SCAN single point with density of states (24 atoms, 9×9×9 k-mesh, 17×17×17 k-mesh for the density of states, spin-polarised): 16 min on 16 vCPUs (AMD EPYC)."]}}